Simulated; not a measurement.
{"series": "Diffusion of Rh along grain boundaries of Ir (fcc)", "what_changes": "the boundary", "about": "These values are gathered from the members' own records, and the series may have further members that aren't given here. A pair of members is compared in the methods that have both. The methods disagree on it if two put it in opposite orders, each by more than any stated margin, and it's otherwise too close to tell if one is within that margin. Signs are counted likewise. A percentage is null where the mean size is within the margin. Agreement between methods doesn't show that they're right.", "quantities": [{"quantity": "activation energy in the easiest direction, in eV", "methods_and_checks": ["r²SCAN forms and saddles in the DFT code, from a learned potential's search, with the other methods as single points on those structures, scaled to their own lattices. They're at 0 K, with one defect in a small periodic cell. Each activation energy counts from the lowest state in its own cell, so a boundary that binds the mover can have a higher one than the crystal and still carry more. H, B, C, N and O were made to travel only as interstitials. This sort missed its lab check, of activation energies in metals. Differences between guests in one metal were off by 0.41 eV, or 148% of their measured size. Differences between metals' self-diffusion were off by 0.50 eV, or 54% of their measured size. Most guests' measurements are of the triple product, which includes segregation, and were compared with the route's top over the guest in the perfect crystal. The median of three of our higher-energy boundaries stood for a polycrystal. Each was taken in its easiest direction, though a real polycrystal needs the harder ones too."], "members": [{"member": "Σ11 (113)[1-10] symmetric tilt boundary", "r²SCAN": 2.66, "PBEsol": 2.9, "RPBE": 2.49}, {"member": "Σ5 (210)[001] symmetric tilt boundary", "r²SCAN": 2.89, "PBEsol": 3.01, "RPBE": 2.67}, {"member": "Σ5 (310)[001] symmetric tilt boundary", "r²SCAN": 2.26, "PBEsol": 2.25, "RPBE": 2.07}], "agreement": {"margin": 0.05, "all methods": {"on_each_member's_sign": {"agree": 3, "disagree": 0}, "on_each_pair's_order": {"agree": 3, "disagree": 0}}, "PBEsol against r²SCAN": {"on_each_member's_sign": {"agree": 3, "disagree": 0}, "on_each_pair's_order": {"agree": 3, "disagree": 0}, "mean_difference": 0.117, "mean_absolute_difference_as_percent_of_the_mean_size": 4.7, "mean_absolute_difference_in_changes_between_members_as_percent_of_their_mean_size": 39.7}, "RPBE against r²SCAN": {"on_each_member's_sign": {"agree": 3, "disagree": 0}, "on_each_pair's_order": {"agree": 3, "disagree": 0}, "mean_difference": -0.193, "mean_absolute_difference_as_percent_of_the_mean_size": 7.4, "mean_absolute_difference_in_changes_between_members_as_percent_of_their_mean_size": 7.9}}}, {"quantity": "segregation energy of the lowest state, in eV (negative where it's bound)", "methods_and_checks": ["r²SCAN forms and saddles in the DFT code, from a learned potential's search, with the other methods as single points on those structures, scaled to their own lattices. They're at 0 K, with one defect in a small periodic cell. Each activation energy counts from the lowest state in its own cell, so a boundary that binds the mover can have a higher one than the crystal and still carry more. H, B, C, N and O were made to travel only as interstitials. This sort missed its lab check, of activation energies in metals. Differences between guests in one metal were off by 0.41 eV, or 148% of their measured size. Differences between metals' self-diffusion were off by 0.50 eV, or 54% of their measured size. Most guests' measurements are of the triple product, which includes segregation, and were compared with the route's top over the guest in the perfect crystal. The median of three of our higher-energy boundaries stood for a polycrystal. Each was taken in its easiest direction, though a real polycrystal needs the harder ones too."], "members": [{"member": "Σ11 (113)[1-10] symmetric tilt boundary", "r²SCAN": -0.04, "PBEsol": -0.03, "RPBE": -0.04}, {"member": "Σ5 (210)[001] symmetric tilt boundary", "r²SCAN": -0.12, "PBEsol": -0.09, "RPBE": -0.14}, {"member": "Σ5 (310)[001] symmetric tilt boundary", "r²SCAN": -0.16, "PBEsol": -0.13, "RPBE": -0.16}], "agreement": {"margin": 0.05, "all methods": {"on_each_member's_sign": {"agree": 2, "disagree": 0, "too_close_to_tell": 1}, "on_each_pair's_order": {"agree": 2, "disagree": 0, "too_close_to_tell": 1}}, "PBEsol against r²SCAN": {"on_each_member's_sign": {"agree": 2, "disagree": 0, "too_close_to_tell": 1}, "on_each_pair's_order": {"agree": 2, "disagree": 0, "too_close_to_tell": 1}, "mean_difference": 0.0233, "mean_absolute_difference_as_percent_of_the_mean_size": 21.9, "mean_absolute_difference_in_changes_between_members_as_percent_of_their_mean_size": 16.7}, "RPBE against r²SCAN": {"on_each_member's_sign": {"agree": 2, "disagree": 0, "too_close_to_tell": 1}, "on_each_pair's_order": {"agree": 2, "disagree": 0, "too_close_to_tell": 1}, "mean_difference": -0.00667, "mean_absolute_difference_as_percent_of_the_mean_size": 6.3, "mean_absolute_difference_in_changes_between_members_as_percent_of_their_mean_size": 16.7}}}, {"quantity": "activation energy in the easiest direction less the perfect crystal's, in eV", "methods_and_checks": ["r²SCAN forms and saddles in the DFT code, from a learned potential's search, with the other methods as single points on those structures, scaled to their own lattices. They're at 0 K, with one defect in a small periodic cell. Each activation energy counts from the lowest state in its own cell, so a boundary that binds the mover can have a higher one than the crystal and still carry more. H, B, C, N and O were made to travel only as interstitials. This sort missed its lab check, of activation energies in metals. Differences between guests in one metal were off by 0.41 eV, or 148% of their measured size. Differences between metals' self-diffusion were off by 0.50 eV, or 54% of their measured size. Most guests' measurements are of the triple product, which includes segregation, and were compared with the route's top over the guest in the perfect crystal. The median of three of our higher-energy boundaries stood for a polycrystal. Each was taken in its easiest direction, though a real polycrystal needs the harder ones too."], "members": [{"member": "Σ11 (113)[1-10] symmetric tilt boundary", "r²SCAN": -1.67, "PBEsol": -1.8, "RPBE": -1.57}, {"member": "Σ5 (210)[001] symmetric tilt boundary", "r²SCAN": -1.44, "PBEsol": -1.69, "RPBE": -1.39}, {"member": "Σ5 (310)[001] symmetric tilt boundary", "r²SCAN": -2.07, "PBEsol": -2.46, "RPBE": -1.99}], "agreement": {"margin": 0.05, "all methods": {"on_each_member's_sign": {"agree": 3, "disagree": 0}, "on_each_pair's_order": {"agree": 3, "disagree": 0}}, "PBEsol against r²SCAN": {"on_each_member's_sign": {"agree": 3, "disagree": 0}, "on_each_pair's_order": {"agree": 3, "disagree": 0}, "mean_difference": -0.257, "mean_absolute_difference_as_percent_of_the_mean_size": 14.9, "mean_absolute_difference_in_changes_between_members_as_percent_of_their_mean_size": 41.3}, "RPBE against r²SCAN": {"on_each_member's_sign": {"agree": 3, "disagree": 0}, "on_each_pair's_order": {"agree": 3, "disagree": 0}, "mean_difference": 0.0767, "mean_absolute_difference_as_percent_of_the_mean_size": 4.4, "mean_absolute_difference_in_changes_between_members_as_percent_of_their_mean_size": 7.9}}}, {"quantity": "activation energy of that mover's dilute flux in the easiest direction less the perfect crystal's, in eV (with the segregation energy counted)", "methods_and_checks": ["r²SCAN forms and saddles in the DFT code, from a learned potential's search, with the other methods as single points on those structures, scaled to their own lattices. They're at 0 K, with one defect in a small periodic cell. Each activation energy counts from the lowest state in its own cell, so a boundary that binds the mover can have a higher one than the crystal and still carry more. H, B, C, N and O were made to travel only as interstitials. This sort missed its lab check, of activation energies in metals. Differences between guests in one metal were off by 0.41 eV, or 148% of their measured size. Differences between metals' self-diffusion were off by 0.50 eV, or 54% of their measured size. Most guests' measurements are of the triple product, which includes segregation, and were compared with the route's top over the guest in the perfect crystal. The median of three of our higher-energy boundaries stood for a polycrystal. Each was taken in its easiest direction, though a real polycrystal needs the harder ones too."], "members": [{"member": "Σ11 (113)[1-10] symmetric tilt boundary", "r²SCAN": -1.71, "PBEsol": -1.84, "RPBE": -1.62}, {"member": "Σ5 (210)[001] symmetric tilt boundary", "r²SCAN": -1.56, "PBEsol": -1.79, "RPBE": -1.53}, {"member": "Σ5 (310)[001] symmetric tilt boundary", "r²SCAN": -2.23, "PBEsol": -2.59, "RPBE": -2.16}], "agreement": {"margin": 0.05, "all methods": {"on_each_member's_sign": {"agree": 3, "disagree": 0}, "on_each_pair's_order": {"agree": 2, "disagree": 0, "too_close_to_tell": 1}}, "PBEsol against r²SCAN": {"on_each_member's_sign": {"agree": 3, "disagree": 0}, "on_each_pair's_order": {"agree": 2, "disagree": 0, "too_close_to_tell": 1}, "mean_difference": -0.24, "mean_absolute_difference_as_percent_of_the_mean_size": 13.1, "mean_absolute_difference_in_changes_between_members_as_percent_of_their_mean_size": 34.3}, "RPBE against r²SCAN": {"on_each_member's_sign": {"agree": 3, "disagree": 0}, "on_each_pair's_order": {"agree": 3, "disagree": 0}, "mean_difference": 0.0633, "mean_absolute_difference_as_percent_of_the_mean_size": 3.5, "mean_absolute_difference_in_changes_between_members_as_percent_of_their_mean_size": 9.0}}}]}